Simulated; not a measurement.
{"subject": "Diffusion of Cl along the Σ9 (221)[1-10] symmetric tilt boundary of Mo (bcc)", "series": ["Solutes and the host's own atoms diffusing along the Σ9 (221)[1-10] symmetric tilt boundary of Mo (bcc), in which the moving element changes", "Diffusion of Cl along grain boundaries of Mo (bcc), in which the boundary changes", "Diffusion of Cl along the Σ9 (221)[1-10] symmetric tilt boundary of metals, in which the host changes"], "method": "Plane-wave PAW r²SCAN, at a cutoff of 450 eV, with no spin–orbit coupling, zero-point energy, tunnelling or entropy. The periodic cell has 144 sites and one defect, 9.5 Å from its images. Its size is fixed, as are the atoms at its second boundary, 12.9 Å away. The perfect crystal's cell has 128 sites, and meshes that are about as dense. A learned potential proposed the defect's forms and the hops between them, some of several atoms at once, within about 4.5 Å of the boundary. An optimiser of ours then relaxed on r²SCAN's forces the forms that might be lowest, and the forms and saddles of the lowest routes, aiming at 0.03 eV/Å, on 4 k-points and with a Gaussian smearing of 0.25 eV. Those runs had no spin. It passed by those of the host's hops that the potential, corrected by the case's DFT results, put about 0.3 eV or more under their route's top. Hops in which atoms pass from site to site in a ring round the cell were left out. Each relaxed hop was traced from end to end, in steps that move no atom by more than about 1 Å, so a short one may have no points but its ends and its top. No frequencies were calculated. Each energy is a single point on 26 k-points, with a search for lower electronic states, extrapolated from a smearing of 0.15 eV. There the program solves a few k-points and interpolates to the rest, and the search's trials take a coarser mesh. The other methods are such single points on r²SCAN's deciding structures, on 26 k-points, scaled to their own volume of Mo: PBEsol (390 eV, lengths × 0.9932) and RPBE (390 eV, lengths × 1.008). Lengths, charges and moments are r²SCAN's. A route is a chain of hops that carries Cl on without end, at least partly along the named direction, and its migration barrier is its highest point over that defect's lowest form. A guest and its vacancy or extra atom travel together, within about half the cell's width, so routes on which they part are left out. Each activation energy counts from the lowest state in its own cell, so where the boundary binds the mover it can have a higher one than the crystal and still carry more. An activation energy adds the cost of forming that defect from the lowest state of Cl in the same cell, with the host's atoms taken from or given to the perfect crystal.", "known_errors": "In random cases without a gap, a second search, twice as hard and on another potential, changed the easiest direction's value by 0.03 eV on average (2% of the mean value), and by over 0.1 eV in 4 of 32, and the other direction's by 0.02 eV on average (1% of the mean value), and by over 0.1 eV in 3 of 32. In tests, mostly of metals' grain boundaries, a new search in a cell of about twice the area changed the easiest direction's value by 0.15 eV on average (8% of the mean value), and by over 0.1 eV in 7 of 12, and the other direction's by 0.13 eV on average (6% of the mean value), and by over 0.1 eV in 3 of 11. One ordered boundary or interface at 0 K isn't a real one, which is more disordered and has many routes.", "lab_check": "This sort missed its lab check, of activation energies in metals. Differences between guests in one metal were off by 0.41 eV, or 148% of their measured size. Differences between metals' self-diffusion were off by 0.50 eV, or 54% of their measured size. Most guests' measurements are of the triple product, which includes segregation, and were compared with the route's top over the guest in the perfect crystal. The median of three of our higher-energy boundaries stood for a polycrystal. Each was taken in its easiest direction, though a real polycrystal needs the harder ones too.", "clean_boundary": {"method": "r²SCAN", "crystal": "bcc", "sigma": 9, "disorientation_deg": 38.94, "energy_J_m2": 2.258, "excess_volume_A": 0.25, "work_of_separation_J_m2": 4.32, "roomiest_hole_radius_A": 2.11, "roomiest_hole_radius_in_the_bulk_A": 1.76, "repeat_in_coincidence_cells": 1, "found_by": "A search of 2,427 trials on interatomic potentials, ranked by the learned PET-MAD, varied the grains' slide, the boundary's number of atoms and its repeat, at the crystal's composition. r²SCAN relaxed the lowest candidates, and this is the lowest of those that ended soundly, or the simplest that ties with it. Another form lies within 3% of its energy."}, "in_the_perfect_crystal": [{"defect": "Cl on a site", "searched": {"PET-MAD": {"starts": 5, "forms": 1}, "r²SCAN": {"forms": 1}}, "forms": [{"form": "A", "Cl": {"neighbours_A": {"Mo": [2.49, 2.49, 2.49, 2.49]}, "next_atom_beyond_those_A": 2.77, "Voronoi_volume_A3": 15.7, "from_the_nearest_Mo_site_A": 0.47, "Bader_charge_e": -0.8}, "over_the_lowest_form_eV": {"r²SCAN": 0.0}}], "lowest_form_over_the_lowest_state_of_Cl_here_eV": {"r²SCAN": 0.0, "PBEsol": 0.0, "RPBE": 0.0}}, {"defect": "Cl in place of Mo, with one Mo vacancy", "not_calculated": "The learned potential put this defect's forms, and any routes that it found, over 1 eV above another's."}, {"defect": "Cl as an interstitial, or on a site beside an interstitial Mo atom", "searched": {"PET-MAD": {"starts": 42, "forms": 2, "paths": 99}, "r²SCAN": {"forms": 2, "paths": 4, "further_tops_looked_at": 4}}, "forms": [{"form": "A", "Cl": {"neighbours_A": {"Mo": [2.17, 2.17, 2.17, 2.17]}, "next_atom_beyond_those_A": 2.86, "Voronoi_volume_A3": 12.3, "from_the_nearest_Mo_site_A": 1.76, "Bader_charge_e": -0.99}, "over_the_lowest_form_eV": {"r²SCAN": 0.0}}], "lowest_form_over_the_lowest_state_of_Cl_here_eV": {"r²SCAN": 2.98, "PBEsol": 3.1, "RPBE": 2.92}, "main_hops": [{"hop": 1, "between_forms": ["A", "A"], "atoms_that_move_A": [["Cl", 1.11]], "Cl_at_the_top": {"neighbours_A": {"Mo": [2.15, 2.15, 2.17, 2.38, 2.4]}, "next_atom_beyond_those_A": 2.9, "Voronoi_volume_A3": 12.5, "Bader_charge_e": -0.99}, "top_over_its_two_ends_eV": {"r²SCAN": [0.09, 0.09]}, "top_over_the_lowest_form_eV": {"r²SCAN": 0.09}}], "lowest_route_in_any_direction": {"hops_in_a_repeat": 3, "repeat_A": 2.74, "highest_hop": 1, "migration_barrier_eV": {"r²SCAN": 0.09, "PBEsol": 0.06, "RPBE": 0.08}}}], "at_the_boundary": [{"defect": "Cl on a site", "searched": {"PET-MAD": {"starts": 33, "forms": 18}, "r²SCAN": {"forms": 1}}, "forms": [{"form": "A", "Cl": {"height_A": 1.87, "neighbours_A": {"Mo": [2.38, 2.4, 2.4, 2.43, 2.47]}, "next_atom_beyond_those_A": 3.29, "Voronoi_volume_A3": 16.3, "from_the_nearest_Mo_site_A": 0.65, "Bader_charge_e": -0.85}, "over_the_lowest_form_eV": {"r²SCAN": 0.0}}], "lowest_form_over_the_lowest_state_of_Cl_here_eV": {"r²SCAN": 0.11, "PBEsol": 0.16, "RPBE": 0.18}}, {"defect": "Cl in place of Mo, with one Mo vacancy", "searched": {"PET-MAD": {"starts": 292, "forms": 304, "paths": 674}, "r²SCAN": {"forms": 22, "paths": 11, "further_tops_looked_at": 26}}, "forms": [{"form": "A", "Cl": {"height_A": 1.93, "neighbours_A": {"Mo": [2.46, 2.49, 2.5, 2.54, 2.7, 2.89, 3.05]}, "next_atom_beyond_those_A": 3.15, "Voronoi_volume_A3": 17.0, "from_the_nearest_Mo_site_A": 1.14, "Bader_charge_e": -0.8}, "emptiest_Mo_site_before_it_was_emptied": {"height_A": 1.8, "neighbours_A": {"Mo": [2.41, 2.61, 2.68, 2.68, 2.72, 2.84, 2.84, 3.04, 3.08, 3.08]}, "next_atom_beyond_those_A": 3.26, "Voronoi_volume_A3": 16.2}, "nearest_atom_to_that_site_now_A": 1.38, "Cl_to_that_A": 3.82, "host_atoms_well_off_their_sites": 3, "over_the_lowest_form_eV": {"r²SCAN": 0.0}}, {"form": "B", "Cl": {"height_A": 1.88, "neighbours_A": {"Mo": [2.38, 2.39, 2.39, 2.49, 2.5]}, "next_atom_beyond_those_A": 3.32, "Voronoi_volume_A3": 16.2, "from_the_nearest_Mo_site_A": 0.77, "Bader_charge_e": -0.84}, "emptiest_Mo_site_before_it_was_emptied": {"height_A": 2.21, "neighbours_A": {"Mo": [2.59, 2.68, 2.68, 2.72, 2.72, 2.72, 2.73, 2.82, 3.14, 3.16, 3.16, 3.24]}, "next_atom_beyond_those_A": 4.01, "Voronoi_volume_A3": 16.0}, "nearest_atom_to_that_site_now_A": 1.56, "Cl_to_that_A": 6.03, "host_atoms_well_off_their_sites": 2, "over_the_lowest_form_eV": {"r²SCAN": 0.05}}, {"form": "C", "Cl": {"height_A": 1.0, "neighbours_A": {"Mo": [2.33, 2.36, 2.4, 2.42, 2.62, 2.79, 2.86]}, "next_atom_beyond_those_A": 3.12, "Voronoi_volume_A3": 15.1, "from_the_nearest_Mo_site_A": 1.66, "Bader_charge_e": -0.9}, "emptiest_Mo_site_before_it_was_emptied": {"height_A": 0.53, "neighbours_A": {"Mo": [2.41, 2.46, 2.58, 2.69, 2.69, 2.8, 2.93, 2.93, 2.93, 2.93, 3.06]}, "next_atom_beyond_those_A": 4.08, "Voronoi_volume_A3": 14.9}, "nearest_atom_to_that_site_now_A": 1.95, "Cl_to_that_A": 4.88, "over_the_lowest_form_eV": {"r²SCAN": 0.44}}, {"form": "D", "Cl": {"height_A": 1.86, "neighbours_A": {"Mo": [2.38, 2.39, 2.44, 2.47, 2.48, 2.48]}, "next_atom_beyond_those_A": 2.92, "Voronoi_volume_A3": 14.3, "from_the_nearest_Mo_site_A": 1.11, "Bader_charge_e": -0.92}, "emptiest_Mo_site_before_it_was_emptied": {"height_A": 1.8, "neighbours_A": {"Mo": [2.41, 2.61, 2.68, 2.68, 2.72, 2.84, 2.84, 3.04, 3.08, 3.08]}, "next_atom_beyond_those_A": 3.26, "Voronoi_volume_A3": 16.2}, "nearest_atom_to_that_site_now_A": 1.85, "Cl_to_that_A": 3.54, "host_atoms_well_off_their_sites": 2, "over_the_lowest_form_eV": {"r²SCAN": 1.1}}, {"form": "E", "Cl": {"height_A": 0.41, "neighbours_A": {"Mo": [2.3, 2.35, 2.35, 2.49, 2.49]}, "next_atom_beyond_those_A": 2.96, "Voronoi_volume_A3": 15.4, "from_the_nearest_Mo_site_A": 1.51, "Bader_charge_e": -0.9}, "emptiest_Mo_site_before_it_was_emptied": {"height_A": 0.53, "neighbours_A": {"Mo": [2.41, 2.46, 2.58, 2.69, 2.69, 2.8, 2.93, 2.93, 2.93, 2.93, 3.06]}, "next_atom_beyond_those_A": 4.08, "Voronoi_volume_A3": 14.9}, "nearest_atom_to_that_site_now_A": 2.07, "Cl_to_that_A": 3.01, "host_atoms_well_off_their_sites": 2, "over_the_lowest_form_eV": {"r²SCAN": 2.02}}], "lowest_form_over_the_lowest_state_of_Cl_here_eV": {"r²SCAN": 0.2, "PBEsol": 0.15, "RPBE": 0.13}, "main_hops": [{"hop": 1, "between_forms": ["D", "B"], "atoms_that_move_A": [["Cl", 3.75]], "Cl_at_the_top": {"height_A": 1.23, "neighbours_A": {"Mo": [2.27, 2.27, 2.41, 2.47, 2.64, 2.7]}, "next_atom_beyond_those_A": 3.18, "Voronoi_volume_A3": 15.4, "Bader_charge_e": -0.92}, "top_over_its_two_ends_eV": {"r²SCAN": [0.64, 1.68]}, "top_over_the_lowest_form_eV": {"r²SCAN": 1.74}}, {"hop": 2, "between_forms": ["one that isn't listed", "C"], "atoms_that_move_A": [["Mo", 2.86], ["Cl", 0.84]], "Cl_at_the_top": {"height_A": 0.93, "neighbours_A": {"Mo": [2.36, 2.36, 2.39, 2.4, 2.54]}, "next_atom_beyond_those_A": 2.91, "Voronoi_volume_A3": 16.2, "Bader_charge_e": -0.88}, "top_over_the_lowest_form_eV": {"r²SCAN": 2.33}}, {"hop": 3, "between_forms": ["C", "E"], "atoms_that_move_A": [["Cl", 2.51], ["Mo", 1.36], ["Mo", 1.09]], "Cl_at_the_top": {"height_A": 0.81, "neighbours_A": {"Mo": [2.23, 2.23, 2.31, 2.36, 2.38, 2.57]}, "next_atom_beyond_those_A": 3.12, "Voronoi_volume_A3": 13.0, "Bader_charge_e": -1.0}, "top_over_its_two_ends_eV": {"r²SCAN": [2.0, 0.41]}, "top_over_the_lowest_form_eV": {"r²SCAN": 2.44}}], "lowest_route_along_[1-10]": {"highest_hop": 1, "migration_barrier_eV": {"r²SCAN": 1.74, "PBEsol": 1.87, "RPBE": 1.7}}, "lowest_route_along_[11-4]": {"highest_hop": 3, "migration_barrier_eV": {"r²SCAN": 2.44, "PBEsol": 2.25, "RPBE": 2.29}}}, {"defect": "Cl as an interstitial, or on a site beside an interstitial Mo atom", "searched": {"PET-MAD": {"starts": 229, "forms": 103, "paths": 1439}, "r²SCAN": {"forms": 38, "paths": 29, "further_tops_looked_at": 41}}, "forms": [{"form": "A", "Cl": {"height_A": 1.61, "neighbours_A": {"Mo": [2.48, 2.49, 2.51, 2.51, 2.6, 2.62]}, "next_atom_beyond_those_A": 3.25, "Voronoi_volume_A3": 16.8, "from_the_nearest_Mo_site_A": 1.18, "Bader_charge_e": -0.83}, "Mo_atom_farthest_off_a_site": {"height_A": 0.3, "neighbours_A": {"Mo": [2.39, 2.53, 2.65, 2.66, 2.7, 2.71, 2.85, 3.0, 3.01, 3.07]}, "next_atom_beyond_those_A": 3.26, "Voronoi_volume_A3": 15.3, "from_the_nearest_Mo_site_A": 1.42}, "Cl_to_that_A": 4.08, "host_atoms_well_off_their_sites": 5, "over_the_lowest_form_eV": {"r²SCAN": 0.0}}, {"form": "B", "Cl": {"height_A": 0.4, "neighbours_A": {"Mo": [2.34, 2.36, 2.39, 2.39, 2.43]}, "next_atom_beyond_those_A": 3.42, "Voronoi_volume_A3": 16.2, "from_the_nearest_Mo_site_A": 1.12, "Bader_charge_e": -0.87}, "Mo_atom_farthest_off_a_site": {"height_A": 0.73, "neighbours_A": {"Mo": [2.34, 2.43, 2.52, 2.67, 2.7, 2.77, 2.78, 2.87, 2.88, 2.89, 3.04]}, "next_atom_beyond_those_A": 3.94, "Voronoi_volume_A3": 14.0, "from_the_nearest_Mo_site_A": 1.76}, "Cl_to_that_A": 4.8, "host_atoms_well_off_their_sites": 1, "over_the_lowest_form_eV": {"r²SCAN": 0.78}}, {"form": "C", "Cl": {"height_A": 0.48, "neighbours_A": {"Mo": [2.35, 2.38, 2.4, 2.48, 2.53, 2.54]}, "next_atom_beyond_those_A": 3.51, "Voronoi_volume_A3": 15.2, "from_the_nearest_Mo_site_A": 1.37, "Bader_charge_e": -0.88}, "host_atoms_well_off_their_sites": 4, "over_the_lowest_form_eV": {"r²SCAN": 1.3}}, {"form": "D", "Cl": {"height_A": 0.72, "neighbours_A": {"Mo": [2.32, 2.35, 2.36, 2.36, 2.41]}, "next_atom_beyond_those_A": 3.17, "Voronoi_volume_A3": 15.6, "from_the_nearest_Mo_site_A": 1.8, "Bader_charge_e": -0.89}, "host_atoms_well_off_their_sites": 5, "over_the_lowest_form_eV": {"r²SCAN": 1.4}}], "lowest_form_over_the_lowest_state_of_Cl_here_eV": {"r²SCAN": 0.0, "PBEsol": 0.0, "RPBE": 0.0}, "main_hops": [{"hop": 1, "between_forms": ["D", "A"], "atoms_that_move_A": [["Mo", 1.91], ["Cl", 1.33]], "Cl_at_the_top": {"height_A": 1.66, "neighbours_A": {"Mo": [2.35, 2.35, 2.37, 2.41]}, "next_atom_beyond_those_A": 2.83, "Voronoi_volume_A3": 15.5, "Bader_charge_e": -0.87}, "top_over_its_two_ends_eV": {"r²SCAN": [0.32, 1.72]}, "top_over_the_lowest_form_eV": {"r²SCAN": 1.72}}, {"hop": 2, "between_forms": ["B", "C"], "atoms_that_move_A": [["Mo", 1.59], ["Mo", 1.38], ["Mo", 1.0]], "Mo_at_the_top": {"height_A": 1.3, "neighbours_A": {"Mo": [2.4, 2.45, 2.49]}, "next_atom_beyond_those_A": 2.76, "Voronoi_volume_A3": 16.7, "Bader_charge_e": -0.03}, "top_over_its_two_ends_eV": {"r²SCAN": [1.2, 0.68]}, "top_over_the_lowest_form_eV": {"r²SCAN": 1.98}}], "lowest_route_along_[1-10]": {"hops_in_a_repeat": 13, "repeat_A": {"[1-10]": 2.23, "[11-4]": 6.68}, "highest_hop": 2, "migration_barrier_eV": {"r²SCAN": 1.98, "PBEsol": 1.95, "RPBE": 1.86}}, "lowest_route_along_[11-4]": {"hops_in_a_repeat": 13, "repeat_A": {"[1-10]": 2.23, "[11-4]": 6.68}, "highest_hop": 2, "migration_barrier_eV": {"r²SCAN": 1.98, "PBEsol": 1.95, "RPBE": 1.86}}}], "result": {"in the perfect crystal": {"carried_in_r²SCAN_by": "Cl as an interstitial, or on a site beside an interstitial Mo atom", "activation_energy_eV": {"r²SCAN": 3.07, "PBEsol": 3.16, "RPBE": 2.99}}, "along [1-10]": {"carried_in_r²SCAN_by": "Cl in place of Mo, with one Mo vacancy", "activation_energy_eV": {"r²SCAN": 1.94, "PBEsol": 1.95, "RPBE": 1.83}}, "along [11-4]": {"carried_in_r²SCAN_by": "Cl as an interstitial, or on a site beside an interstitial Mo atom", "activation_energy_eV": {"r²SCAN": 1.98, "PBEsol": 1.95, "RPBE": 1.86}}, "segregation_energy_eV_negative_if_bound": {"r²SCAN": -2.41, "PBEsol": -2.07, "RPBE": -2.11}, "easiest_top_over_the_lowest_state_in_the_perfect_crystal_eV": {"r²SCAN": -0.47, "PBEsol": -0.12, "RPBE": -0.29}, "easiest_direction_less_the_perfect_crystal_eV": {"r²SCAN": -1.13, "PBEsol": -1.22, "RPBE": -1.17}, "agreement": "The methods agree on the sign. In r²SCAN, PBEsol and RPBE the activation energy is lower along the boundary. They span 0.09 eV, or 7% of the largest.", "with_the_segregation_energy_counted": {"about": "That difference plus the segregation energy is the change in the activation energy of the flux of Cl, while it's dilute and in equilibrium with the perfect crystal. A strongly bound one soon fills its sites, and then gains less.", "easiest_direction_less_the_perfect_crystal_eV": {"r²SCAN": -3.54, "PBEsol": -3.28, "RPBE": -3.28}, "agreement": "The methods agree on the sign. In r²SCAN, PBEsol and RPBE that flux has a lower activation energy along the boundary. They span 0.26 eV, or 7% of the largest."}, "log10_rates": {"about": "The common logarithm of (kT/h) exp(−E/kT), per second, with that activation energy as E. The prefactor is assumed, and entropies and correlation are left out, so it may be off by a few powers of ten.", "at_100_C": {"easiest direction": {"r²SCAN": -13.3, "PBEsol": -13.4, "RPBE": -11.8, "spread": 1.6}, "perfect crystal": {"r²SCAN": -28.6, "PBEsol": -29.8, "RPBE": -27.5, "spread": 2.3}}, "at_400_C": {"easiest direction": {"r²SCAN": -1.4, "PBEsol": -1.5, "RPBE": -0.6, "spread": 0.9}, "perfect crystal": {"r²SCAN": -9.8, "PBEsol": -10.5, "RPBE": -9.2, "spread": 1.3}}}}, "structures": {"of": "Cl in place of Mo, with one Mo vacancy, at the boundary, relaxed in r²SCAN", "cell_A": [[6.6838, 6.6838, 0.0], [-6.6838, 6.6838, 0.0], [0.0, 0.0, 25.7116]], "boundary_at_z_A": 12.86, "symbols": "Mo Mo Mo Mo Mo Mo Mo Mo Mo Mo Mo Mo Mo Mo Mo Mo Mo Mo Mo Mo Mo Mo Mo Mo Mo Mo Mo Mo Mo Mo Mo Mo Mo Mo Mo Mo Mo Mo Mo Mo Mo Mo Mo Mo Mo Mo Mo Mo Mo Mo Mo Mo Mo Mo Mo Mo Mo Mo Mo Mo Mo Mo Mo Mo Mo Mo Mo Mo Mo Mo Mo Mo Mo Mo Mo Mo Mo Mo Mo Mo Mo Mo Mo Mo Mo Mo Mo Mo Mo Mo Mo Mo Mo Mo Mo Mo Mo Mo Mo Mo Mo Mo Mo Mo Mo Mo Mo Mo Mo Mo Mo Mo Mo Mo Mo Mo Mo Mo Mo Mo Mo Mo Mo Mo Mo Mo Mo Mo Mo Mo Mo Mo Mo Mo Mo Mo Mo Mo Mo Mo Mo Mo Cl", "lowest_form_A": [[-0.0, 12.56, 0.52], [2.23, 11.04, 0.55], [-0.0, 9.53, 0.97], [2.23, 8.12, 1.78], [-0.0, 11.94, 23.91], [-0.0, 6.87, 24.62], [2.23, 8.35, 24.92], [2.23, 5.87, 0.52], [4.46, 4.36, 0.55], [2.23, 2.85, 0.97], [4.46, 1.44, 1.78], [2.23, 5.26, 23.91], [2.23, 0.19, 24.62], [4.46, 1.66, 24.92], [4.46, 12.56, 0.52], [6.68, 11.04, 0.55], [4.46, 9.53, 0.97], [6.68, 8.12, 1.78], [4.46, 11.94, 23.91], [4.46, 6.87, 24.62], [6.68, 8.35, 24.92], [2.23, 13.3, 2.31], [-0.01, 11.75, 2.86], [2.22, 10.29, 3.27], [-0.0, 8.81, 3.84], [2.22, 7.34, 4.4], [2.22, 12.53, 4.92], [-0.01, 11.04, 5.43], [2.21, 9.55, 5.98], [-0.01, 8.07, 6.47], [-0.02, 13.27, 7.03], [2.2, 11.78, 7.56], [-0.02, 10.32, 8.11], [2.13, 8.8, 8.59], [-0.02, 7.24, 9.09], [-0.01, 12.75, 9.79], [2.1, 11.14, 10.12], [-0.18, 9.08, 10.79], [2.27, 12.83, 12.25], [0.04, 11.23, 12.01], [2.22, 7.55, 12.89], [0.04, 8.98, 13.5], [2.24, 10.51, 13.97], [0.03, 11.95, 14.56], [0.05, 6.71, 15.0], [2.23, 8.22, 15.55], [0.02, 9.72, 16.08], [2.26, 11.21, 16.6], [0.02, 12.7, 17.14], [0.02, 7.5, 17.66], [2.25, 8.99, 18.19], [0.02, 10.49, 18.72], [2.24, 11.97, 19.25], [2.24, 6.78, 19.79], [0.01, 8.26, 20.31], [2.24, 9.76, 20.83], [0.01, 11.24, 21.36], [2.24, 12.74, 21.9], [2.23, 7.53, 22.42], [0.01, 9.01, 22.98], [2.23, 10.51, 23.47], [4.45, 6.62, 2.3], [2.22, 5.06, 2.86], [4.44, 3.61, 3.27], [2.22, 2.13, 3.84], [4.45, 0.66, 4.4], [4.44, 5.84, 4.92], [2.22, 4.35, 5.44], [4.44, 2.87, 5.96], [2.22, 1.39, 6.47], [2.19, 6.56, 7.02], [4.45, 5.11, 7.55], [2.22, 3.62, 8.2], [4.48, 2.15, 8.51], [2.24, 0.59, 9.09], [2.21, 5.86, 9.65], [4.55, 4.47, 10.19], [3.84, 2.1, 11.05], [4.48, 6.08, 12.33], [2.32, 4.5, 11.86], [4.56, 0.68, 12.95], [2.28, 2.29, 13.5], [4.49, 3.78, 13.89], [2.25, 5.28, 14.46], [2.28, 0.06, 15.02], [4.49, 1.56, 15.56], [2.25, 3.04, 16.06], [4.46, 4.52, 16.6], [2.25, 6.01, 17.12], [2.25, 0.82, 17.66], [4.47, 2.31, 18.19], [2.24, 3.8, 18.72], [4.47, 5.29, 19.25], [4.47, 0.09, 19.79], [2.24, 1.58, 20.31], [4.46, 3.08, 20.83], [2.24, 4.55, 21.36], [4.46, 6.05, 21.91], [4.46, 0.85, 22.42], [2.24, 2.33, 22.99], [4.46, 3.82, 23.47], [6.68, 13.3, 2.3], [4.44, 11.74, 2.86], [6.68, 10.29, 3.28], [4.45, 8.81, 3.84], [6.67, 7.35, 4.4], [6.67, 12.52, 4.92], [4.44, 11.03, 5.45], [6.68, 9.56, 5.97], [4.42, 8.08, 6.49], [4.45, 13.25, 7.02], [6.66, 11.78, 7.54], [4.43, 10.32, 8.14], [6.65, 8.85, 8.55], [4.4, 7.3, 9.06], [4.45, 12.64, 9.73], [6.64, 11.07, 10.24], [5.45, 8.72, 11.07], [7.96, 8.79, 11.0], [6.76, 12.76, 12.26], [4.34, 11.1, 11.86], [6.71, 7.38, 12.99], [4.46, 8.96, 13.59], [6.72, 10.43, 13.8], [4.49, 11.93, 14.48], [4.46, 6.72, 15.02], [6.71, 8.25, 15.57], [4.48, 9.73, 16.08], [6.71, 11.21, 16.57], [4.48, 12.7, 17.13], [4.47, 7.5, 17.66], [6.7, 9.0, 18.19], [4.48, 10.49, 18.72], [6.7, 11.97, 19.24], [6.7, 6.78, 19.79], [4.47, 8.26, 20.31], [6.7, 9.76, 20.83], [4.47, 11.24, 21.36], [6.69, 12.73, 21.9], [6.69, 7.53, 22.42], [4.46, 9.01, 22.99], [6.69, 10.5, 23.47], [2.96, 8.98, 10.93]], "top_of_the_easiest_route_A": [[0.0, 12.56, 0.52], [2.23, 11.04, 0.55], [0.0, 9.53, 0.97], [2.23, 8.12, 1.78], [0.0, 11.94, 23.91], [0.0, 6.87, 24.62], [2.23, 8.35, 24.92], [2.23, 5.87, 0.52], [4.46, 4.36, 0.55], [2.23, 2.85, 0.97], [4.46, 1.44, 1.78], [2.23, 5.26, 23.91], [2.23, 0.19, 24.62], [4.46, 1.66, 24.92], [4.46, 12.56, 0.52], [6.68, 11.04, 0.55], [4.46, 9.53, 0.97], [6.68, 8.12, 1.78], [4.46, 11.94, 23.91], [4.46, 6.87, 24.62], [6.68, 8.35, 24.92], [2.23, 13.3, 2.3], [-0.0, 11.74, 2.85], [2.23, 10.28, 3.26], [0.0, 8.81, 3.83], [2.23, 7.33, 4.39], [2.22, 12.52, 4.9], [0.0, 11.03, 5.42], [2.22, 9.54, 5.96], [0.01, 8.06, 6.45], [0.0, 13.24, 7.01], [2.22, 11.77, 7.54], [0.02, 10.28, 8.07], [2.19, 8.8, 8.63], [0.02, 7.28, 9.08], [0.03, 12.54, 9.7], [2.2, 11.01, 10.16], [-0.1, 9.13, 10.74], [2.2, 12.92, 12.2], [0.08, 11.21, 12.03], [2.23, 7.52, 12.9], [0.07, 8.98, 13.5], [2.25, 10.55, 13.97], [0.0, 11.95, 14.56], [0.04, 6.77, 15.04], [2.24, 8.25, 15.54], [0.02, 9.74, 16.11], [2.23, 11.23, 16.63], [-0.0, 12.72, 17.15], [0.02, 7.52, 17.68], [2.23, 9.01, 18.21], [0.0, 10.5, 18.74], [2.23, 11.99, 19.27], [2.23, 6.79, 19.8], [0.0, 8.27, 20.33], [2.23, 9.77, 20.84], [0.0, 11.24, 21.37], [2.23, 12.74, 21.91], [2.23, 7.54, 22.43], [0.0, 9.02, 22.99], [2.23, 10.51, 23.48], [4.46, 6.61, 2.29], [2.23, 5.05, 2.85], [4.45, 3.6, 3.27], [2.23, 2.12, 3.84], [4.46, 0.66, 4.39], [4.46, 5.83, 4.91], [2.23, 4.34, 5.44], [4.45, 2.86, 5.96], [2.23, 1.38, 6.47], [2.23, 6.56, 7.02], [4.46, 5.09, 7.53], [2.22, 3.59, 8.21], [4.48, 2.13, 8.51], [2.21, 0.56, 9.12], [2.24, 5.86, 9.67], [4.56, 4.33, 10.11], [3.49, 2.11, 11.05], [4.38, 5.6, 12.35], [2.16, 4.37, 11.83], [4.56, 0.81, 12.97], [2.2, 2.28, 13.51], [4.45, 3.68, 13.98], [2.21, 5.3, 14.48], [2.22, 0.1, 15.04], [4.47, 1.59, 15.6], [2.21, 3.05, 16.1], [4.44, 4.54, 16.62], [2.23, 6.03, 17.15], [2.22, 0.84, 17.68], [4.46, 2.33, 18.22], [2.23, 3.81, 18.73], [4.46, 5.3, 19.26], [4.46, 0.11, 19.8], [2.23, 1.59, 20.33], [4.46, 3.09, 20.84], [2.23, 4.56, 21.37], [4.46, 6.06, 21.92], [4.46, 0.86, 22.43], [2.23, 2.34, 22.99], [4.46, 3.82, 23.48], [6.69, 13.3, 2.29], [4.45, 11.74, 2.86], [6.69, 10.28, 3.26], [4.46, 8.81, 3.83], [6.68, 7.34, 4.39], [6.69, 12.52, 4.9], [4.45, 11.03, 5.4], [6.69, 9.55, 5.96], [4.44, 8.05, 6.47], [4.45, 13.25, 7.01], [6.68, 11.78, 7.52], [4.44, 10.34, 8.01], [6.67, 8.81, 8.52], [4.45, 7.31, 9.03], [4.43, 12.69, 9.73], [6.6, 11.14, 10.13], [4.46, 9.69, 10.46], [7.55, 8.76, 11.03], [6.8, 12.84, 12.24], [4.44, 11.53, 12.09], [6.6, 7.4, 13.03], [4.43, 9.16, 13.56], [6.68, 10.5, 13.91], [4.47, 12.03, 14.6], [4.42, 6.73, 15.04], [6.66, 8.27, 15.58], [4.46, 9.75, 16.12], [6.7, 11.23, 16.61], [4.46, 12.73, 17.16], [4.45, 7.52, 17.68], [6.68, 9.01, 18.22], [4.46, 10.5, 18.75], [6.68, 11.99, 19.26], [6.68, 6.79, 19.8], [4.46, 8.27, 20.33], [6.69, 9.77, 20.84], [4.46, 11.24, 21.37], [6.68, 12.74, 21.92], [6.68, 7.54, 22.43], [4.46, 9.02, 22.99], [6.68, 10.51, 23.48], [4.6, 7.75, 11.62]]}, "run_times": ["search for forms and paths on the learned potential PET-MAD, 44 runs (127 to 145 atoms): 3 to 2,077 s each on 8 vCPUs (AMD EPYC, AMD EPYC 9755, Intel Xeon).", "search for forms and paths on the learned potential PET-MAD, 3 runs (143 to 145 atoms): 61 to 7,592 s each on 16 vCPUs (AMD EPYC, AMD EPYC 9755).", "r²SCAN relaxations of forms, paths and saddles in the DFT code, 128 runs (128 to 145 atoms): 185 to 6,360 s each on 8 vCPUs (AMD EPYC, AMD EPYC 9755, Intel Xeon, Intel Xeon Platinum 8488C).", "r²SCAN single point, with a search for lower electronic states, in the DFT code, 15 runs (143 to 145 atoms): 38 to 53 s each on one H100.", "PBEsol stresses of the perfect crystal, for its lattice, in the DFT code (1 atoms): 5 s on 16 vCPUs (AMD EPYC).", "PBEsol single point, with a search for lower electronic states, in the DFT code, 8 runs (143 to 145 atoms): 24 to 31 s each on one H100.", "RPBE stresses of the perfect crystal, for its lattice, in the DFT code (1 atoms): 4 s on 16 vCPUs (AMD EPYC).", "RPBE single point, with a search for lower electronic states, in the DFT code, 8 runs (143 to 145 atoms): 24 to 36 s each on one H100.", "r²SCAN relaxations of forms, paths and saddles in the DFT code, 40 runs (145 atoms): 11 to 104 s each on one H100.", "force constants on the learned potential PET-MAD, from which DFT's optimiser starts, 21 runs (145 atoms): 41 to 87 s each on 8 vCPUs (AMD EPYC 9755).", "r²SCAN single point, with a search for lower electronic states, in the DFT code (144 atoms): 36 s on one H200.", "r²SCAN single point, with a search for lower electronic states, in the DFT code, 4 runs (128 to 129 atoms): 265 to 464 s each on 16 vCPUs (AMD EPYC, Intel Xeon).", "PBEsol single point, with a search for lower electronic states, in the DFT code, 3 runs (128 to 129 atoms): 278 to 486 s each on 16 vCPUs (Intel Xeon).", "RPBE single point, with a search for lower electronic states, in the DFT code, 3 runs (128 to 129 atoms): 209 to 418 s each on 16 vCPUs (AMD EPYC, Intel Xeon, Intel Xeon 6975P-C).", "PBEsol single point, with a search for lower electronic states, in the DFT code (128 atoms): 24 s on one H200.", "RPBE single point, with a search for lower electronic states, in the DFT code (128 atoms): 18 s on one H200."]}